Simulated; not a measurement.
{"property": "energy of a planar fault", "host": "AlP", "host_structure": "zinc-blende", "fault": "antiphase boundary on (1 1 2)", "series": ["The antiphase boundary on (1 1 2) in zinc-blende crystals", "Planar faults in zinc-blende AlP"], "definition": "The energy is the excess over the perfect crystal, for each unit of the fault's area. The two elements change places across the boundary, so that as built like atoms bond, as many of each. The cell's two boundaries aren't equivalent, and the energy is their mean. As it relaxed, its two sides moved 0.4 Å sideways from the ideal structure's.", "method": "r²SCAN, with plane waves and PAW, in a periodic cell of 108 atoms with no vacuum, and two boundaries in its 61 Å. The learned potential PET-MAD relaxed 4 shaken starts, and 4 in cells doubled in the plane. r²SCAN relaxed the ideal structure, the potential's lowest and a shake of the best, with the atoms and the cell's third vector free. No atom was added or removed. The plane waves faded out smoothly about a cutoff of 300 eV, with Gaussian smearing of 0.01 eV, and energies are taken to zero width. It was relaxed on 7×3×1 k-points, and its energy is on 12×5×1. The DFT code's search for lower electronic states ran on each final structure, and included magnetic ones. HSE06, PBEsol and LDA repeated it as single points on r²SCAN's structures, at 300, 300 and 300 eV. The structures were scaled by 0.998 for PBEsol and 0.992 for LDA, which brings the pure host to that functional's own volume. HSE06 took the coarser mesh, and its energies add r²SCAN's change from that to the finer one. There is no spin–orbit coupling, and no vibration or temperature. Neighbours are listed out to 2.89 Å, or to 1.22 times the nearest one's distance if that is more.", "known_errors": "Boundaries of this sort haven't been checked against measurements. Cells half as long again moved 14 faults' energies by 1.2 mJ/m² (0.5%) on average, and at most by 9 (2.5%). A search with about three times the starts changed none of 19 boundaries drawn at random.", "doubts": ["Some of these results are doubtful; see the notes after them."], "fault_energy_mJ_per_m2": {"r2SCAN": 1500, "HSE06": 1471, "PBEsol": 1303, "LDA": 1324}, "agreement": "The methods agree on the sign. They span 197, or 14% of their mean size.", "at_the_fault_r2SCAN": {"energy_for_each_cell_of_the_plane_meV": 3442.0, "area_of_that_cell_ang2": 36.76, "on_the_coarser_mesh_mJ_per_m2": 1507, "expansion_along_the_normal_ang": 0.082, "nearest_inequivalent_atoms": [{"element": "Al", "height_ang": -2.83, "neighbours_ang": "1 P at 2.346, 2 P at 2.381, 1 P at 2.471"}, {"element": "Al", "height_ang": -2.76, "neighbours_ang": "1 P at 2.340, 1 P at 2.369, 2 P at 2.403"}, {"element": "P", "height_ang": -1.84, "neighbours_ang": "1 Al at 2.329, 2 Al at 2.373, 1 Al at 2.392"}, {"element": "Al", "height_ang": -1.76, "neighbours_ang": "2 P at 2.386, 1 P at 2.392, 1 Al at 2.558"}, {"element": "P", "height_ang": -1.63, "neighbours_ang": "1 P at 2.222, 1 Al at 2.382, 2 Al at 2.403"}, {"element": "Al", "height_ang": -1.63, "neighbours_ang": "1 P at 2.363, 3 P at 2.380"}, {"element": "Al", "height_ang": -0.64, "neighbours_ang": "1 P at 2.349, 1 P at 2.399, 2 Al at 2.501"}, {"element": "Al", "height_ang": -0.6, "neighbours_ang": "2 P at 2.373, 1 P at 2.451, 1 Al at 2.558"}, {"element": "P", "height_ang": -0.56, "neighbours_ang": "2 P at 2.321, 1 Al at 2.451, 1 Al at 2.471"}, {"element": "P", "height_ang": -0.53, "neighbours_ang": "1 P at 2.222, 2 Al at 2.379, 1 Al at 2.399"}]}, "starts_on_the_coarser_mesh_r2SCAN": [{"start": "the ideal structure", "atoms": 108, "energy_mJ_per_m2": 1507, "sideways_move_from_the_ideal_ang": 0.43, "ended": "as the one given"}, {"start": "the potential's lowest", "atoms": 108, "energy_mJ_per_m2": 1507, "sideways_move_from_the_ideal_ang": 0.43}, {"start": "a shake of the best", "atoms": 108, "energy_mJ_per_m2": 1507, "sideways_move_from_the_ideal_ang": 0.43}], "perfect_crystal_r2SCAN": {"space_group": "F-43m (216)", "unstrained_cell_to_which_the_indices_refer": {"a_ang": 5.478, "b_ang": 5.478, "c_ang": 5.478, "alpha": 90.0, "beta": 90.0, "gamma": 90.0}, "bulk_modulus_at_fixed_shape_and_sites_GPa": 90, "unstrained_gap_eV": 1.92, "atoms": [{"element": "Al", "neighbours_ang": "4 P at 2.372", "bader_charge_e": 2.21}, {"element": "P", "neighbours_ang": "4 Al at 2.372", "bader_charge_e": -2.21}]}, "structure_r2SCAN": {"space_group": "P2_1/m (11)", "cell_ang": [[3.874, 0.0, 0.0], [0.0, 9.489, 0.0], [0.0, 0.082, 60.549]], "atoms_ang": ["Al 1.937 6.088 0.423", "P 1.937 3.716 0.432", "Al 0.000 2.925 1.565", "P 0.000 0.554 1.527", "Al 1.937 -0.237 2.655", "P 1.937 6.879 2.644", "Al 0.000 6.087 3.775", "P 0.000 3.715 3.792", "Al 1.937 2.925 4.930", "P 1.937 0.554 4.876", "Al 0.000 -0.237 6.002", "P 0.000 6.878 5.994", "Al 1.937 6.088 7.123", "P 1.937 3.715 7.165", "Al 0.000 2.918 8.304", "P 0.000 0.553 8.219", "Al 1.937 -0.235 9.344", "P 1.937 6.878 9.336", "Al 0.000 6.099 10.468", "P 0.000 3.721 10.557", "Al 1.937 2.883 11.660", "P 1.937 0.539 11.557", "Al 0.000 -0.209 12.733", "P 0.000 6.889 12.660", "Al 1.937 6.297 13.896", "P 1.937 3.846 13.935", "P 0.000 3.228 15.055", "Al 0.000 0.777 15.094", "P 1.937 0.185 16.330", "Al 1.937 7.283 16.256", "P 0.000 6.535 17.432", "Al 0.000 4.192 17.330", "P 1.937 3.353 18.432", "Al 1.937 0.975 18.521", "P 0.000 0.196 19.653", "Al 0.000 7.309 19.645", "P 1.937 6.521 20.770", "Al 1.937 4.156 20.686", "P 0.000 3.359 21.824", "Al 0.000 0.986 21.866", "P 1.937 0.196 22.996", "Al 1.937 7.311 22.988", "P 0.000 6.520 24.113", "Al 0.000 4.149 24.060", "P 1.937 3.359 25.197", "Al 1.937 0.987 25.214", "P 0.000 0.195 26.345", "Al 0.000 7.312 26.334", "P 1.937 6.521 27.463", "Al 1.937 4.149 27.425", "P 0.000 3.358 28.557", "Al 0.000 0.986 28.566", "P 1.937 0.195 29.699", "Al 1.937 7.312 29.686", "P 0.000 6.521 30.817", "Al 0.000 4.149 30.781", "P 1.937 3.357 31.909", "Al 1.937 0.985 31.922", "P 0.000 0.194 33.057", "Al 0.000 7.311 33.042", "P 1.937 6.521 34.175", "Al 1.937 4.149 34.129", "P 0.000 3.357 35.250", "Al 0.000 0.985 35.283", "P 1.937 0.193 36.422", "Al 1.937 7.311 36.403", "P 0.000 6.522 37.540", "Al 0.000 4.147 37.466", "P 1.937 3.356 38.576", "Al 1.937 0.989 38.646", "P 0.000 0.191 39.801", "Al 0.000 7.309 39.772", "P 1.937 6.517 40.909", "Al 1.937 4.140 40.788", "P 0.000 3.377 41.881", "Al 0.000 1.041 42.012", "P 1.937 0.178 43.142", "Al 1.937 7.285 43.143", "P 0.000 6.444 44.239", "Al 0.000 4.048 44.132", "Al 1.937 3.108 45.406", "P 1.937 0.711 45.299", "Al 0.000 -0.129 46.395", "P 0.000 6.978 46.396", "Al 1.937 6.115 47.526", "P 1.937 3.779 47.657", "Al 0.000 3.016 48.750", "P 0.000 0.639 48.630", "Al 1.937 -0.153 49.767", "P 1.937 6.965 49.737", "Al 0.000 6.167 50.892", "P 0.000 3.800 50.963", "Al 1.937 3.008 52.072", "P 1.937 0.634 51.998", "Al 0.000 -0.155 53.136", "P 0.000 6.963 53.116", "Al 1.937 6.171 54.256", "P 1.937 3.799 54.288", "Al 0.000 3.007 55.410", "P 0.000 0.635 55.363", "Al 1.937 -0.156 56.496", "P 1.937 6.961 56.481", "Al 0.000 6.170 57.616", "P 0.000 3.799 57.630", "Al 1.937 3.007 58.757", "P 1.937 0.635 58.721", "Al 0.000 -0.156 59.853", "P 0.000 6.961 59.840"]}, "notes_on_the_results": {"doubts": ["In HSE06 the DFT code warned of gap_may_close. That is a numerical caution on a cell with little or no gap, and not a finding.", "The two unlike boundaries charge each other, so that in r²SCAN an electron's potential energy changes by about 1.8 eV from one to the other. So the energy depends on their spacing, and no band edges are given, as the cell's aren't a lone boundary's."]}, "run_times": ["r²SCAN relaxation of the perfect crystal, in the DFT code (2 atoms): 7 s on 8 vCPUs (AMD EPYC).", "a search of a boundary's structures on the learned potential PET-MAD (108 atoms): 52 s on 16 vCPUs (AMD EPYC).", "r²SCAN relaxation of a fault, with single points of it and of the perfect crystal, in the DFT code (108 atoms): 2,814 s on 16 vCPUs (AMD EPYC 9755).", "HSE06 single points on r²SCAN's structures, in the DFT code (108 atoms): 953 s on 32 vCPUs (Intel Xeon).", "PBEsol search for the perfect crystal's volume, in the DFT code (2 atoms): 6 s on 8 vCPUs (Intel Xeon).", "PBEsol single points on r²SCAN's structures, in the DFT code, 2 runs (108 atoms): 82 to 215 s each on 16 vCPUs (Intel Xeon, Intel Xeon 6975P-C).", "LDA search for the perfect crystal's volume, in the DFT code (2 atoms): 8 s on 8 vCPUs (Intel Xeon).", "LDA single points on r²SCAN's structures, in the DFT code, 2 runs (108 atoms): 62 to 563 s each on 16 vCPUs (Intel Xeon 6975P-C).", "TASK single points on r²SCAN's structures, in the DFT code (108 atoms): 161 s on 32 vCPUs (AMD EPYC 9755).", "TASK single points on r²SCAN's structures, in the DFT code (108 atoms): 2,086 s on 16 vCPUs (AMD EPYC 9755)."]}